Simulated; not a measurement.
{"what": "One Ar atom of 50 eV hits α-quartz SiO₂(0001) with 9.7 geminal silanols per nm², after adding 5.6 HF per nm², along the normal, as an ion from a plasma would", "aimed_at": "point 1 of an evenly scattered sequence", "series": "Other records change one of the energy, the projectile, the angle, the aim and the surface.", "method": "Born–Oppenheimer dynamics on r²SCAN forces from plane-wave PAW DFT in VASP, at a cutoff of 400 eV, with the PAW files Si_GW, O_GW_new, H_GW, F_GW_new and Ar_GW, the Γ point, Gaussian smearing of 0.08 eV and no dipole correction. Our script moved the atoms by velocity Verlet, with a varying time step. The slab was relaxed in r²SCAN, to forces of 0.04 eV/Å, and starts at rest, with no thermal or zero-point motion. The Ar arrives as a neutral atom with 50 eV far from the surface, and stands for an ion that has been neutralised on its way in. The atoms at the slab's back are on weak springs, with friction and a mass of at least 16 daltons, so that they take up the shock as a deep solid would. Atoms over 4.8 Å to the side of the first contact have a weaker friction, which takes up what would have spread sideways, unless the projectile has touched them or they're off their sites. Spin-polarised states are tried as atoms come loose. They're also tried every 70 steps while a bond is broken. From 88 fs on, up to 32 more trials come every four steps while a recoil of B, C, N, O, S, Se, Mo or W that has been torn from its bonds has no moment, or has come back with a high spin (when a lower one is tried), and up to 20 of them every ten steps while a bond is broken and there's no spin. A torn recoil counts as loose. If a trial's state is lower, and the atom or group that gains the moment is loose, that gets the difference back as motion, having been pulled back by too high a state. Otherwise the difference is lost. Whatever comes clear of the slab is taken out of the cell, and its energy is corrected for the rest of its way by calculating it and the slab apart. The run ends 60 fs after the last atom had 1 eV or was on its way out, or at a limit of time or steps. It goes on for up to 510 fs after the hardest collision while a halogen, or a projectile heavier than He, is driven in and most of the energy is potential, since it may then rebound. If a bond has changed, an atom other than H is over 2 Å from its place, or the slab has gained or lost an atom, it's then relaxed with its back held, which is a sudden quench. Any fall to another spin state that VASP made by itself, between trials, counts in the total's error.", "surface": "The slab was cut from the bulk crystal, with five planes of Si. Its lowest layers are held at the bulk's places, and their cut bonds are capped with OH. Its top was annealed with the learned potential PET-MAD-S 1.6, and r²SCAN+rVV10 then chose among several forms. The modified layer is the lowest of 10,152 structures that a search on learned potentials tried, of which r²SCAN+rVV10 in our DFT code relaxed and ranked the best. It needn't be the form that a plasma leaves. The cell is Si₃₅O₈₄F₈H₃₆, over 144 Å², and 12.6 Å thick. Here only 49 atoms count as its back, and the rest are free. Before the impact, as judged by distance, 8 of the cell's 8 F atoms are already bonded to the host (as 5 SiF and 1 SiF₃), and these molecules or ions lie loose on it: 6 H₂O and 1 H₃O.", "known_errors": "This is one trajectory, and no yield or mean. The first collision changes smoothly with the aim and the energy, but what leaves and what damage stays can change wholly with a shift of a few tenths of an Å, as a real surface's vibrations would bring. The surface is undamaged, where one under a plasma is soon disordered. The electrons stay in their ground state, so an ion's neutralisation energy and any heating of the electrons are left out. Along the part of its path that lies no more than 1 Å outside the slab, Lindhard and Scharff's formula puts the projectile's loss to them at 2.1 eV (4% of its energy), which is only a rough guide for so slow an atom, and ignores the slab's gap, which should lessen it. The usual cells' sizes and frictions were tested with the learned potential NEP89 and a ZBL repulsion, on 780 impacts of Ar at 25 to 75 eV on 13 surfaces, against cells of about 800 to 1,500 atoms, which for the amorphous ones were wider but no deeper. The projectile's fate was the same in 97%, and the energy that it kept differed by a mean 0.4% of the impact's. Where either cell lost an atom off its top, both lost as many in about 70%. The counts of broken bonds differed by 28% of their mean. This sort of impact hasn't been checked against measurements.", "doubts": ["Some of these results are doubtful; see the notes after them."], "depths": "Depths count down from the host's top, which is the highest atom of its own elements in the slab at rest, outside any loose molecule, and are negative above that. Bonds are judged by distance.", "first_atoms_near_the_line_of_flight_in_r²SCAN": [{"atom": "O", "depth_Å": 0.14, "off_the_line_by_Å": 0.04, "bonded_to": "1 Si and 1 H", "its_shortest_bond_Å": 0.99, "Bader_charge_e": -1.52}, {"atom": "H", "depth_Å": 0.17, "off_the_line_by_Å": 0.95, "bonded_to": "1 O", "its_shortest_bond_Å": 0.99, "Bader_charge_e": 0.74}, {"atom": "Si", "depth_Å": 1.28, "off_the_line_by_Å": 1.16, "bonded_to": "3 O and 1 F", "its_shortest_bond_Å": 1.6, "Bader_charge_e": 3.23}, {"atom": "O", "depth_Å": 2.58, "off_the_line_by_Å": 1.12, "bonded_to": "2 Si", "its_shortest_bond_Å": 1.62, "Bader_charge_e": -1.62}], "outcome_in_r²SCAN": "The Ar hasn't left by the end, when it's 2.2 Å beneath the host's top, with 0.1 eV of kinetic energy. Once relaxed it lies 1.1 Å above the host's top, 3.22 Å from the nearest H. Nothing leaves within 316 fs. Once relaxed, atoms of the slab that have moved by over 1 Å: 4 Si, 9 O, 1 F and 7 H (the deepest began 6.1 Å beneath the host's top), of which 3 took a like atom's place (1 with no change of bonds, as when a group turns). The furthest move is 5.02 Å. Bonds between its remaining atoms that are broken: 6 Si–O and 1 O–H. New ones: 6 Si–O, 1 O–O and 1 Si–H (1.46 to 1.75 Å).", "the_trajectory_in_r²SCAN": {"fs": 316, "steps": 400, "the_projectile's_greatest_depth_Å": 2.57, "its_closest_approaches_Å": {"F": 2.49, "H": 1.42, "O": 1.38, "Si": 2.26}, "falls_to_a_lower_electronic_state": ["0.33 eV at 50 fs"], "greatest_kinetic_energy_of_one_of_the_slab's_atoms_eV": {"Si": {"in_the_trajectory": 3.0, "from_a_head-on_collision_of_two_free_atoms": 48.48}, "O": {"in_the_trajectory": 30.94, "from_a_head-on_collision_of_two_free_atoms": 40.84}, "H": {"in_the_trajectory": 3.58, "from_a_head-on_collision_of_two_free_atoms": 4.8}, "F": {"in_the_trajectory": 0.87, "from_a_head-on_collision_of_two_free_atoms": 43.68}}, "where_the_energy_is_at_the_end_eV": {"the_motion_of_all_that_left": 0.0, "the_motion_of_all_that_stayed": 10.11, "potential_energy": 22.32, "taken_up_by_friction": 17.22, "lost_in_changes_of_electronic_state": 0.33, "lost_by_the_total's_error": 0.02}, "some_steps": {"columns": ["fs", "the projectile's depth, Å", "its kinetic energy, eV", "its nearest atom, Å", "the slab's kinetic energy, eV", "the potential energy, eV"], "rows": [[0.8, -3.2, 50.01, "O 3.34", 0.0, -0.02], [5.0, -2.55, 49.85, "O 2.69", 0.0, 0.14], [9.2, -1.91, 48.04, "O 2.05", 0.04, 1.87], [13.5, -1.29, 36.92, "O 1.53", 1.86, 11.18], [16.2, -0.96, 24.21, "O 1.39", 8.11, 17.69], [19.7, -0.64, 11.29, "O 1.50", 22.81, 15.89], [31.5, -0.03, 4.28, "Si 2.26", 33.27, 12.45], [46.5, 0.59, 2.64, "H 1.65", 26.91, 20.47], [86.1, 1.46, 1.39, "O 2.42", 15.11, 31.43], [149.7, 2.49, 0.19, "O 2.34", 13.05, 29.08], [219.5, 2.39, 0.6, "O 2.37", 10.87, 25.59], [300.7, 2.22, 0.15, "O 2.57", 10.94, 21.93]]}}, "the_hardest_collision": {"about": "The step with the greatest force on the projectile, before anything had left. Its potential energy counts from the slab at rest and the projectile far away, and is a single point in each method on r²SCAN's structures.", "fs": 16.2, "depth_Å": -0.96, "nearest_atom": "O", "distance_Å": 1.39, "r²SCAN_force_eV_per_Å": 41.8, "the_projectile's_kinetic_energy_eV": 24.21, "potential_energy_eV": {"r²SCAN": 17.69, "r²SCAN+rVV10": 17.53, "PBEsol": 16.83, "RPBE": 17.99}, "the_methods'_spread": "1.16 eV, which is 2% of the impact's energy"}, "afterwards": {"about": "The slab was relaxed in r²SCAN to forces of 0.06 eV/Å, which can leave a few tenths of an eV of strain. The lasting energy is that of this slab over the untouched slab's and the free projectile's. The other methods' are single points on r²SCAN's structures.", "lasting_energy_eV (negative is downhill)": {"r²SCAN": 10.99, "r²SCAN+rVV10": 11.02, "PBEsol": 9.82, "RPBE": 10.03}, "methods_on_its_sign": "they agree", "starting_places_with_no_like_atom_within_1_Å": "4 Si, 7 O, 1 F and 6 H", "the_projectile's_place": "-0.89 -0.81 1.07", "the_furthest_moves_of_over_1_Å": ["O from 0.01 -0.03 -0.14 to -3.07 2.45 -3.22", "O from -1.14 1.67 -4.20 to -4.08 3.88 -6.45", "O from -3.16 3.25 -3.70 to -3.52 3.70 -0.93", "F from -4.01 4.14 -0.75 to -5.63 4.02 0.08", "H from -2.27 -0.69 -0.18 to -3.78 -1.65 -0.29", "Si from 0.84 -0.79 -1.28 to 1.54 -1.96 -2.40", "H from 1.01 -3.95 -0.12 to 1.30 -5.31 0.94", "H from 4.45 -4.72 0.64 to 4.25 -3.19 1.35", "Si from -1.89 2.50 -3.02 to -2.57 2.64 -1.67", "H from -0.19 0.93 -0.17 to 0.92 0.70 -1.13"]}, "starting_structure": {"about": "36 atoms at and beneath the first contact, relaxed in r²SCAN. All places are in Cartesian Å, with x and y from the aim, and z from the host's top. The line of flight crosses x = y = 0 at z = 5.03.", "cell": [[6.439, 11.153, 0.0], [-12.878, 0.0, 0.0], [0.0, 0.0, 26.6]], "r²SCAN_gap_on_these_k-points_eV": 6.23, "atoms": ["H -0.79 4.05 2.64", "H 0.93 3.69 2.63", "O -1.89 3.73 2.10", "O 2.04 2.88 1.93", "H 2.79 3.52 1.82", "H -1.61 3.27 1.27", "H 1.88 2.54 1.03", "H -4.61 -1.78 0.77", "F -0.12 4.78 0.04", "O 1.34 -4.86 0.00", "F 4.14 2.93 -0.04", "F -3.18 -3.46 -0.05", "F -0.72 2.59 -0.08", "H 1.01 -3.95 -0.12", "O 0.01 -0.03 -0.14", "H -0.19 0.93 -0.17", "H -2.27 -0.69 -0.18", "O -4.56 1.49 -0.19", "O -3.16 -0.71 -0.58", "F 1.29 -2.17 -0.59", "F 1.38 2.54 -0.91", "Si 0.21 3.67 -1.11", "Si 0.84 -0.79 -1.28", "Si -3.65 0.66 -1.29", "O 2.20 -0.09 -1.80", "O -2.41 1.49 -1.87", "O -1.38 -3.27 -1.91", "O -0.87 3.55 -2.35", "O 3.78 1.88 -2.39", "O -0.06 -1.12 -2.58", "Si 2.69 0.87 -3.02", "Si -1.89 2.50 -3.02", "Si -1.05 -2.27 -3.14", "O 1.43 1.63 -3.69", "O -2.38 -1.58 -3.72", "O -1.14 1.67 -4.20"]}, "notes_on_the_results": {"doubts": ["The run reached its limit of steps at 316 fs, while an atom was still fast or loose or might rebound, so more might yet have happened."]}, "run_times": ["r²SCAN relaxation in VASP (163 atoms): 2,503 s on 32 vCPUs (AMD EPYC).", "single points of a free atom or molecule in VASP, in several spin states (r²SCAN) (1 atoms): 32 s on 16 vCPUs (AMD EPYC).", "a leg of a r²SCAN trajectory in VASP, 6 runs (164 atoms): 5,680 to 7,375 s each on 32 vCPUs (AMD EPYC, Intel Xeon).", "single points in VASP (r²SCAN, r²SCAN+rVV10, PBEsol, RPBE), 3 runs (163 to 164 atoms): 298 to 392 s each on 32 vCPUs (AMD EPYC).", "single points of a free atom or molecule in VASP, in several spin states (r²SCAN, r²SCAN+rVV10, PBEsol, RPBE) (1 atoms): 54 s on 16 vCPUs (AMD EPYC).", "r²SCAN relaxation in VASP, after an impact (164 atoms): 3,347 s on 32 vCPUs (AMD EPYC).", "r²SCAN single point in VASP, with Bader's charges by critic2 (163 atoms): 292 s on 32 vCPUs (Intel Xeon)."]}